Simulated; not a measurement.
{"series": "The ideal strength of rock-salt crystals in uniaxial strain normal to (1 0 0)", "what_changes": "the crystal", "about": "These values are gathered from the members' own records, and the series may have further members that aren't given here. A pair of members is compared in the methods that have both. The methods disagree on it if two put it in opposite orders, each by more than any stated margin, and it's otherwise too close to tell if one is within that margin. Signs are counted likewise. A percentage is null where the mean size is within the margin. Agreement between methods doesn't show that they're right.", "quantities": [{"quantity": "the peak stress, in GPa", "methods_and_checks": ["The ideal strength is the first peak of the true stress against the engineering strain, along a path that keeps the cell's periodicity and the symmetry that the load leaves. It is an upper bound for a crystal with no defects, and real ones usually fail far below it. Each functional followed its own path in VASP 6.6.1 (a patched build). Values of this sort haven't been checked against measurements."], "members": [{"member": "rock-salt TiN", "note": "In r²SCAN the path becomes unstable at about 7.6% strain and 29.7 GPa, which is 79% of its highest stress, by a soft phonon at q = (0.5, 0, -0.5). Beyond that the crystal would leave this path. It may fail there, or turn into a less symmetric form that carries more, which wasn't followed.", "r2SCAN": 37.5, "PBEsol": 38.7, "RPBE": 31.6}, {"member": "rock-salt ZrN", "note": "In r²SCAN the path becomes unstable at about 10.7% strain and 31.2 GPa, which is 95% of its highest stress, by a soft phonon at q = (1, 0, 0). Beyond that the crystal would leave this path. It may fail there, or turn into a less symmetric form that carries more, which wasn't followed.", "r2SCAN": 32.7, "PBEsol": 34.1, "RPBE": 28.2}, {"member": "rock-salt NbN", "note": "In r²SCAN this structure is unstable, or nearly so, even with no load: its lowest phonon is 10.63i THz at q = (1, 0, 0), and its stiffness's least eigenvalue 65 GPa. So the values are those of a crystal that may distort only as far as its cell and symmetry allow.", "r2SCAN": 35.2, "PBEsol": 36.5, "RPBE": 30.1}], "agreement": {"margin": 0.2, "all methods": {"on_each_member's_sign": {"agree": 3, "disagree": 0}, "on_each_pair's_order": {"agree": 3, "disagree": 0}}, "PBEsol against r2SCAN": {"on_each_member's_sign": {"agree": 3, "disagree": 0}, "on_each_pair's_order": {"agree": 3, "disagree": 0}, "mean_difference": 1.3, "mean_absolute_difference_as_percent_of_the_mean_size": 3.7, "mean_absolute_difference_in_changes_between_members_as_percent_of_their_mean_size": 4.2}, "RPBE against r2SCAN": {"on_each_member's_sign": {"agree": 3, "disagree": 0}, "on_each_pair's_order": {"agree": 3, "disagree": 0}, "mean_difference": -5.17, "mean_absolute_difference_as_percent_of_the_mean_size": 14.7, "mean_absolute_difference_in_changes_between_members_as_percent_of_their_mean_size": 29.2}}}, {"quantity": "the strain at the peak, in per cent", "methods_and_checks": ["The ideal strength is the first peak of the true stress against the engineering strain, along a path that keeps the cell's periodicity and the symmetry that the load leaves. It is an upper bound for a crystal with no defects, and real ones usually fail far below it. Each functional followed its own path in VASP 6.6.1 (a patched build). Values of this sort haven't been checked against measurements."], "members": [{"member": "rock-salt TiN", "note": "In r²SCAN the path becomes unstable at about 7.6% strain and 29.7 GPa, which is 79% of its highest stress, by a soft phonon at q = (0.5, 0, -0.5). Beyond that the crystal would leave this path. It may fail there, or turn into a less symmetric form that carries more, which wasn't followed.", "r2SCAN": 15.0, "PBEsol": 15.0, "RPBE": 15.0}, {"member": "rock-salt ZrN", "note": "In r²SCAN the path becomes unstable at about 10.7% strain and 31.2 GPa, which is 95% of its highest stress, by a soft phonon at q = (1, 0, 0). Beyond that the crystal would leave this path. It may fail there, or turn into a less symmetric form that carries more, which wasn't followed.", "r2SCAN": 15.0, "PBEsol": 13.4, "RPBE": 13.1}, {"member": "rock-salt NbN", "note": "In r²SCAN this structure is unstable, or nearly so, even with no load: its lowest phonon is 10.63i THz at q = (1, 0, 0), and its stiffness's least eigenvalue 65 GPa. So the values are those of a crystal that may distort only as far as its cell and symmetry allow.", "r2SCAN": 15.0, "PBEsol": 15.0, "RPBE": 13.5}], "agreement": {"margin": 2.0, "all methods": {"on_each_member's_sign": {"agree": 3, "disagree": 0}, "on_each_pair's_order": {"agree": 0, "disagree": 0, "too_close_to_tell": 3}}, "PBEsol against r2SCAN": {"on_each_member's_sign": {"agree": 3, "disagree": 0}, "on_each_pair's_order": {"agree": 0, "disagree": 0, "too_close_to_tell": 3}, "mean_difference": -0.533, "mean_absolute_difference_as_percent_of_the_mean_size": 3.6, "mean_absolute_difference_in_changes_between_members_as_percent_of_their_mean_size": null}, "RPBE against r2SCAN": {"on_each_member's_sign": {"agree": 3, "disagree": 0}, "on_each_pair's_order": {"agree": 0, "disagree": 0, "too_close_to_tell": 3}, "mean_difference": -1.13, "mean_absolute_difference_as_percent_of_the_mean_size": 7.6, "mean_absolute_difference_in_changes_between_members_as_percent_of_their_mean_size": null}}}]}